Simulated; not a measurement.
{"series": "The ideal strength of bcc crystals in biaxial tension in (1 1 1)", "what_changes": "the crystal", "about": "These values are gathered from the members' own records, and the series may have further members that aren't given here. A pair of members is compared in the methods that have both. The methods disagree on it if two put it in opposite orders, each by more than any stated margin, and it's otherwise too close to tell if one is within that margin. Signs are counted likewise. A percentage is null where the mean size is within the margin. Agreement between methods doesn't show that they're right.", "quantities": [{"quantity": "the peak stress, in GPa", "methods_and_checks": ["The ideal strength is the first peak of the true stress against the engineering strain, along a path that keeps the cell's periodicity and the symmetry that the load leaves. It is an upper bound for a crystal with no defects, and real ones usually fail far below it. Each functional followed its own path in VASP 6.6.1 (a patched build). Values of this sort haven't been checked against measurements."], "members": [{"member": "bcc Mo", "note": "In r²SCAN the path becomes unstable at about 5.8% strain and 21.3 GPa, which is 54% of its highest stress, by a soft phonon at q = (1, 0, 0). Beyond that the crystal would leave this path. It may fail there, or turn into a less symmetric form that carries more, which wasn't followed.", "r2SCAN": 39.5, "PBEsol": 40.6, "RPBE": 35.6}, {"member": "bcc Ta", "note": "In r²SCAN the path becomes unstable at about 6.5% strain and 13.5 GPa, which is 38% of its highest stress, by a soft phonon at q = (0.5, 0.5, 0). Beyond that the crystal would leave this path. It may fail there, or turn into a less symmetric form that carries more, which wasn't followed.", "r2SCAN": 35.5, "PBEsol": 36.3, "RPBE": 32.2}, {"member": "bcc W", "note": "In r²SCAN the path becomes unstable at about 11.9% strain and 46.3 GPa, which is 88% of its highest stress, by a soft phonon at q = (1, 0, 0). Beyond that the crystal would leave this path. It may fail there, or turn into a less symmetric form that carries more, which wasn't followed.", "r2SCAN": 52.8, "PBEsol": 52.3, "RPBE": 47.2}], "agreement": {"margin": 0.2, "all methods": {"on_each_member's_sign": {"agree": 3, "disagree": 0}, "on_each_pair's_order": {"agree": 3, "disagree": 0}}, "PBEsol against r2SCAN": {"on_each_member's_sign": {"agree": 3, "disagree": 0}, "on_each_pair's_order": {"agree": 3, "disagree": 0}, "mean_difference": 0.467, "mean_absolute_difference_as_percent_of_the_mean_size": 1.9, "mean_absolute_difference_in_changes_between_members_as_percent_of_their_mean_size": 9.2}, "RPBE against r2SCAN": {"on_each_member's_sign": {"agree": 3, "disagree": 0}, "on_each_pair's_order": {"agree": 3, "disagree": 0}, "mean_difference": -4.27, "mean_absolute_difference_as_percent_of_the_mean_size": 10.0, "mean_absolute_difference_in_changes_between_members_as_percent_of_their_mean_size": 13.3}}}, {"quantity": "the strain at the peak, in per cent", "methods_and_checks": ["The ideal strength is the first peak of the true stress against the engineering strain, along a path that keeps the cell's periodicity and the symmetry that the load leaves. It is an upper bound for a crystal with no defects, and real ones usually fail far below it. Each functional followed its own path in VASP 6.6.1 (a patched build). Values of this sort haven't been checked against measurements."], "members": [{"member": "bcc Mo", "note": "In r²SCAN the path becomes unstable at about 5.8% strain and 21.3 GPa, which is 54% of its highest stress, by a soft phonon at q = (1, 0, 0). Beyond that the crystal would leave this path. It may fail there, or turn into a less symmetric form that carries more, which wasn't followed.", "r2SCAN": 18.0, "PBEsol": 20.0, "RPBE": 20.0}, {"member": "bcc Ta", "note": "In r²SCAN the path becomes unstable at about 6.5% strain and 13.5 GPa, which is 38% of its highest stress, by a soft phonon at q = (0.5, 0.5, 0). Beyond that the crystal would leave this path. It may fail there, or turn into a less symmetric form that carries more, which wasn't followed.", "r2SCAN": 26.0, "PBEsol": 26.0, "RPBE": 24.0}, {"member": "bcc W", "note": "In r²SCAN the path becomes unstable at about 11.9% strain and 46.3 GPa, which is 88% of its highest stress, by a soft phonon at q = (1, 0, 0). Beyond that the crystal would leave this path. It may fail there, or turn into a less symmetric form that carries more, which wasn't followed.", "r2SCAN": 20.0, "PBEsol": 20.0, "RPBE": 20.0}], "agreement": {"margin": 2.0, "all methods": {"on_each_member's_sign": {"agree": 3, "disagree": 0}, "on_each_pair's_order": {"agree": 2, "disagree": 0, "too_close_to_tell": 1}}, "PBEsol against r2SCAN": {"on_each_member's_sign": {"agree": 3, "disagree": 0}, "on_each_pair's_order": {"agree": 2, "disagree": 0, "too_close_to_tell": 1}, "mean_difference": 0.667, "mean_absolute_difference_as_percent_of_the_mean_size": 3.1, "mean_absolute_difference_in_changes_between_members_as_percent_of_their_mean_size": 25.0}, "RPBE against r2SCAN": {"on_each_member's_sign": {"agree": 3, "disagree": 0}, "on_each_pair's_order": {"agree": 2, "disagree": 0, "too_close_to_tell": 1}, "mean_difference": 0.0, "mean_absolute_difference_as_percent_of_the_mean_size": 6.2, "mean_absolute_difference_in_changes_between_members_as_percent_of_their_mean_size": 50.0}}}]}